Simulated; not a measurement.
{"material": "F-43m TaRuSb(110) on R-3 Ba₂BiSbO₆(10-14)", "family": "junctions of semiconductors and insulators", "design": {"substrate": "Ba2BiSbO6", "film": "TaRuSb", "fit": 1}, "method": "One abrupt interface between two stoichiometric slabs in vacuum, at 0 K, with the film strained to the substrate. Indices are on the axes of each space group's standard setting. Each crystal was relaxed beforehand in r²SCAN+rVV10 in VASP. The learned potential PET-MAD ranked its faces and endings, and with D3 chose the arrangement, and but for magnetic metals and some other magnets set the film's thinning and inner displacements and each slab's far face, which DFT holds as they are. r²SCAN+rVV10 in our DFT code (PAW, 480 eV, dipole correction) relaxed up to 6 Å on each side of the interface, and the same atoms of each slab alone, for up to three pairs of endings. The values are those of the pair with the highest work of separation less the cost of its two cuts, which is the potential's less what the bare slabs gain in DFT. Band edges are those of the unstrained bulk crystals in HSE06, plus any spin–orbit shift, lined up by the atoms' potentials in each slab's middle, and followed to the interface along any field there. The spin–orbit shifts of Ba₂BiSbO₆ are HSE06's own, on that build. They're how far the whole zone's edges move, against the mean potential, when the coupling is turned on. The spin–orbit shifts of TaRuSb are from r²SCAN in VASP.", "check_against_measurements": {"summary": "The valence offsets were compared with published measurements on 103 pairs, whatever face was measured, and the conduction offsets on 40, many of them derived from measured gaps. They were 0.91 and 0.93 eV off (root mean square). Half of the valence offsets were within 0.38 eV, but 19 missed by over 1 eV, and the worst by 3.9 eV. Sorted afterwards, those with a face that is said to be made neutral by a partly filled plane, or with a warning of a field, did no better than predicting no change, and those with a gap of over 6 eV were about 1.2 eV off. The work and the dipole are unchecked. About a fifth of the library was added after this comparison: most of its magnets, ordered alloys and semimetals, every crystal of over 24 atoms, and those with Pr, Nd or a noble gas.", "properties": {"valence offset": {"bar": "missed, with a mean error in a change of 0.92 eV, against a bar of 0.35 and 1.76 for predicting no change", "least_change_taken_as_resolved": "0.95 eV"}, "conduction offset": {"bar": "missed, with a mean error in a change of 0.70 eV, against a bar of 0.35 and 1.42 for predicting no change", "least_change_taken_as_resolved": "0.95 eV"}}}, "known_limit": "Our DFT code often warns that a k-mesh, which is shifted off Γ, lacks the crystal's symmetry. For 107 bulk crystals with that warning, the HSE06 gaps were within 0.1 eV of VASP's. Its effect on the slabs is untested.", "warnings": ["Nothing tests how far the two crystals would react in time, or whether this interface could be grown. Other faces, endings or oxygen contents can give very different values."], "caution": "Some of these results are doubtful; see the notes after them.", "substrate": {"formula": "Ba2BiSbO6", "space_group": "R-3", "lattice_lengths_A": [6.066, 6.066, 14.669], "face": "(10-14)", "cells_in_the_ending": 1, "outer_planes_before_relaxing": "O₂, Ba₂BiSbO₂ at 1.5 Å, O₃ at 2.9 Å (the cut goes through a plane of O₄, and leaves it partly filled, with O₂)", "on_the_relaxed_bare_face": "each element's outermost atom lies at a depth of 0.0 Å for O, 0.9 Å for Bi, 1.0 Å for Ba and 1.2 Å for Sb", "hse06_gap_eV": 2.59, "r2scan_rvv10_gap_without_spin_orbit_coupling_eV": 2.34, "spin_orbit_coupling_included": true, "bare_ionisation_energy_eV": 5.64, "bare_electron_affinity_eV": 3.04}, "film": {"formula": "TaRuSb", "space_group": "F-43m", "lattice_lengths_A": [6.141, 6.141, 6.141], "face": "(110)", "cells_in_the_ending": 1, "outer_planes_before_relaxing": "TaRuSb, TaRuSb at 2.2 Å", "on_the_relaxed_bare_face": "each element's outermost atom lies at a depth of 0.0 Å for Sb, 0.4 Å for Ru and 0.4 Å for Ta", "note": "The lattice lengths are the unstrained crystal's, and the bare levels the strained film's.", "hse06_gap_eV": 1.25, "r2scan_rvv10_gap_without_spin_orbit_coupling_eV": 0.86, "spin_orbit_coupling_included": true, "bare_ionisation_energy_eV": 4.74, "bare_electron_affinity_eV": 3.49}, "fit": "2 cells of TaRuSb(110) on 1 of Ba₂BiSbO₆(10-14), with [001] along [1-210], in 51.8 Å² and 126 atoms; the film is strained by −1.2% and −1.6% in the plane and +1.5% along its normal", "values": {"valence_offset_eV": 1.47, "conduction_offset_eV": 0.12, "work_of_separation_J_per_m2": 2.3, "shortest_distance_across_A": 1.86, "interface_dipole_eV": 0.58, "alignment": "between types I and II, as the two conduction edges are nearly level"}, "standard_errors": {"work_of_separation_J_per_m2": 0.02, "valence_offset_eV": 0.12, "conduction_offset_eV": 0.12, "interface_dipole_eV": 0.07}, "definitions": {"valence_offset_eV": "The film's valence edge less the substrate's.", "conduction_offset_eV": "The film's conduction edge less the substrate's.", "work_of_separation_J_per_m2": "The energy to part the interface into two relaxed slabs, with the film still strained.", "shortest_distance_across_A": "The shortest distance between an atom of the substrate and one of the film.", "interface_dipole_eV": "How far joining raises the film's levels against the substrate's, from where a common vacuum level puts them.", "standard_errors": "Rough allowances for tied endings, a field in a slab, charge in r²SCAN's bands or a semimetal's gap on the k-mesh. They aren't statistical, and leave out the method's own error."}, "search": ["the learned potential PET-MAD, with D3's dispersion, relaxed 32 placings of 2 pairs of endings, and has a work of separation of 2.48 J/m² for this one", "Ba₂BiSbO₆ ends, before relaxing and in one cell of its face, in O₂, Ba₂BiSbO₂ at 1.5 Å, O₃ at 2.9 Å (the cut goes through a plane of O₄, and leaves it partly filled, with O₂)", "TaRuSb ends, before relaxing and in one cell of its face, in TaRuSb, TaRuSb at 2.2 Å"], "other_endings": ["in the same DFT with Ba₂BiSbO₆ ending in O₂, Ba₂BiSbO₂ at 1.7 Å (the cut goes through a plane of O₃, and leaves it partly filled, with O₂), which ranks 0.03 J/m² behind: valence offset +1.71 eV, conduction offset +0.36 eV, dipole +0.72 eV and work of separation 2.34 J/m², with a bare ionisation energy of 5.73 eV for Ba₂BiSbO₆ and Ta–O nearest across (its joined cell's furthest atom, of O, moved 2.03 Å; less sure, for states deep in a bare slab's gap, a rearranged joined cell and the start of a reaction or of mixing)", "another pair of endings ties with the first, in this ranking or in the potential's alone, so its values could have come first"], "bonding": "shortest distance across 1.86 Å (Ta–O, the film's atom first); contacts within 1.17 times their covalent radii and 0.7 Å of both atoms' shortest: Ta–O 3.9 per nm² at 1.86–1.89 Å, Ru–O 1.9 per nm² at 2.18 Å, Sb–O 1.9 per nm² at 2.26 Å, Ru–Sb 1.9 per nm² at 2.74 Å, Ru–Bi 1.9 per nm² at 2.80 Å, Sb–Ba 1.9 per nm² at 3.36 Å", "structure": {"cell_A": [[6.066, 0.0, 0.0], [0.0, 8.542, 0.0], [0.0, 0.0, 56.0]], "symbols": "O O O Ba Bi Sb Ba O O O O O O Ba Bi Sb Ba O O O O O O Ba Bi Sb Ba O O O O O O Ba Bi Sb Ba O O O O O O Ba Bi Sb Ba O O O O O O Ba Bi Sb Ba O O O Ta Ru Sb Ta Ru Sb Ta Ru Sb Ta Ru Sb Ta Ru Sb Ta Ru Sb Ta Ru Sb Ta Ru Sb Ta Ru Sb Ta Ru Sb Ta Ru Sb Ta Ru Sb Ta Ru Sb Ta Ru Sb Ta Ru Sb Ta Ru Sb Ta Ru Sb Ta Ru Sb Ta Ru Sb Ta Ru Sb Ta Ru Sb Ta Ru Sb", "substrate_atoms": 60, "positions_from_the_learned_potential_A": [[0.74, 4.13, 7.32], [4.37, 8.42, 7.34], [2.7, 1.83, 8.56], [5.76, 1.99, 8.31], [2.58, 4.12, 8.19], [2.93, 8.39, 8.57], [5.7, 6.21, 8.35], [2.85, 6.4, 8.59], [1.05, 8.34, 9.14], [4.8, 3.99, 9.86], [3.95, 8.44, 10.23], [1.66, 4.2, 10.17], [5.86, 6.11, 11.36], [3.03, 6.15, 11.41], [6.02, 8.41, 11.39], [6.06, 4.12, 11.35], [3.0, 2.09, 11.41], [0.23, 2.13, 11.43], [4.53, 3.92, 12.64], [1.78, 8.23, 12.84], [1.25, 4.33, 12.92], [4.57, 0.09, 13.12], [2.75, 1.87, 14.36], [6.07, 2.03, 14.38], [3.03, 4.16, 14.38], [3.03, 8.43, 14.38], [6.07, 6.29, 14.39], [3.32, 6.46, 14.4], [1.5, 8.23, 15.64], [4.82, 3.99, 15.85], [4.28, 0.1, 15.93], [1.54, 4.4, 16.13], [5.78, 6.18, 17.37], [3.03, 6.34, 17.38], [6.07, 8.47, 17.39], [6.07, 4.2, 17.39], [3.03, 2.06, 17.4], [0.29, 2.22, 17.41], [4.53, 4.0, 18.65], [1.78, 8.3, 18.85], [1.25, 4.41, 18.94], [4.57, 0.17, 19.14], [2.76, 1.96, 20.37], [6.05, 2.05, 20.32], [2.96, 4.26, 20.38], [3.03, 8.49, 20.37], [6.05, 6.42, 20.37], [3.32, 6.48, 20.32], [1.47, 8.24, 21.61], [4.68, 4.28, 22.59], [4.29, 0.07, 21.88], [1.42, 4.78, 22.26], [5.45, 6.52, 24.52], [3.13, 6.52, 23.29], [0.16, 0.12, 23.5], [0.23, 4.05, 23.7], [3.15, 2.1, 23.24], [0.54, 2.24, 22.89], [4.97, 1.43, 24.96], [1.96, 8.53, 24.61], [5.7, 6.22, 48.36], [1.12, 8.36, 48.36], [2.8, 6.22, 48.68], [2.66, 8.36, 46.36], [4.22, 6.22, 46.29], [5.71, 8.36, 46.23], [5.7, 6.22, 44.07], [1.14, 8.36, 44.08], [2.69, 6.22, 44.12], [2.66, 8.36, 41.9], [4.18, 6.22, 41.9], [5.72, 8.36, 41.9], [5.7, 6.22, 39.7], [1.15, 8.36, 39.7], [2.69, 6.22, 39.7], [2.66, 8.36, 37.5], [4.18, 6.22, 37.5], [5.72, 8.36, 37.49], [5.7, 6.22, 35.29], [1.15, 8.36, 35.29], [2.69, 6.22, 35.29], [2.66, 8.36, 33.09], [4.18, 6.22, 33.09], [5.72, 8.36, 33.09], [5.69, 6.22, 30.9], [1.15, 8.36, 30.91], [2.68, 6.23, 30.92], [2.68, 8.35, 28.71], [4.18, 6.21, 28.77], [5.75, 8.31, 28.7], [5.78, 6.28, 26.32], [1.28, 8.36, 26.58], [2.79, 6.1, 26.57], [5.7, 1.95, 48.36], [1.12, 4.09, 48.36], [2.8, 1.95, 48.68], [2.66, 4.09, 46.36], [4.22, 1.95, 46.29], [5.71, 4.09, 46.23], [5.7, 1.95, 44.07], [1.14, 4.09, 44.08], [2.69, 1.95, 44.12], [2.66, 4.09, 41.9], [4.18, 1.95, 41.9], [5.72, 4.09, 41.9], [5.7, 1.95, 39.7], [1.15, 4.09, 39.7], [2.69, 1.95, 39.7], [2.66, 4.09, 37.5], [4.18, 1.95, 37.5], [5.72, 4.09, 37.49], [5.7, 1.95, 35.29], [1.15, 4.09, 35.29], [2.69, 1.95, 35.29], [2.66, 4.09, 33.09], [4.18, 1.95, 33.09], [5.72, 4.09, 33.09], [5.7, 1.95, 30.89], [1.14, 4.09, 30.88], [2.69, 1.95, 30.9], [2.63, 4.1, 28.73], [4.22, 1.96, 28.76], [5.72, 4.12, 28.64], [5.75, 1.87, 26.56], [0.98, 4.1, 26.31], [2.66, 2.09, 26.66]], "relaxed_positions_A": [[0.74, 4.13, 7.32], [4.37, 8.42, 7.34], [2.7, 1.83, 8.56], [5.76, 1.99, 8.31], [2.58, 4.12, 8.19], [2.93, 8.39, 8.57], [5.7, 6.21, 8.35], [2.85, 6.4, 8.59], [1.05, 8.34, 9.14], [4.8, 3.99, 9.86], [3.95, 8.44, 10.23], [1.66, 4.2, 10.17], [5.86, 6.11, 11.36], [3.03, 6.15, 11.41], [6.02, 8.41, 11.39], [6.06, 4.12, 11.35], [3.0, 2.09, 11.41], [0.23, 2.13, 11.43], [4.53, 3.92, 12.64], [1.78, 8.23, 12.84], [1.25, 4.33, 12.92], [4.57, 0.09, 13.12], [2.75, 1.87, 14.36], [6.07, 2.03, 14.38], [3.03, 4.16, 14.38], [3.03, 8.43, 14.38], [6.07, 6.29, 14.39], [3.32, 6.46, 14.4], [1.5, 8.23, 15.64], [4.82, 3.99, 15.85], [4.28, 0.1, 15.93], [1.54, 4.4, 16.13], [5.78, 6.18, 17.37], [3.03, 6.34, 17.38], [6.07, 8.47, 17.39], [6.07, 4.2, 17.39], [3.03, 2.06, 17.4], [0.29, 2.22, 17.41], [4.53, 4.0, 18.65], [1.78, 8.3, 18.85], [1.25, 4.41, 18.94], [4.57, 0.17, 19.14], [2.78, 1.95, 20.32], [6.06, 1.96, 20.49], [2.95, 4.26, 20.35], [3.02, 8.47, 20.37], [6.05, 6.47, 20.51], [3.29, 6.45, 20.25], [1.5, 8.3, 21.59], [4.7, 4.29, 22.67], [4.32, 0.01, 21.83], [1.41, 4.69, 22.21], [5.52, 6.43, 24.45], [3.13, 6.48, 23.26], [0.06, 0.15, 23.97], [0.25, 4.09, 23.76], [3.07, 2.02, 23.12], [0.44, 2.23, 23.1], [4.42, 2.03, 25.3], [2.07, 8.48, 24.48], [5.84, 6.36, 48.41], [1.25, 8.49, 48.41], [2.93, 6.36, 48.73], [2.79, 8.49, 46.41], [4.35, 6.36, 46.33], [5.84, 8.49, 46.28], [5.84, 6.36, 44.12], [1.28, 8.49, 44.13], [2.83, 6.36, 44.16], [2.8, 8.49, 41.95], [4.31, 6.36, 41.95], [5.86, 8.49, 41.95], [5.83, 6.36, 39.75], [1.28, 8.49, 39.75], [2.82, 6.36, 39.74], [2.8, 8.49, 37.54], [4.31, 6.36, 37.54], [5.86, 8.49, 37.54], [5.83, 6.36, 35.34], [1.28, 8.49, 35.34], [2.82, 6.36, 35.34], [2.8, 8.49, 33.14], [4.31, 6.36, 33.13], [5.86, 8.49, 33.13], [5.82, 6.36, 30.93], [1.27, 8.49, 30.93], [2.81, 6.36, 30.97], [2.79, 8.47, 28.73], [4.29, 6.36, 28.81], [5.86, 8.44, 28.72], [5.77, 6.35, 26.33], [1.26, 8.5, 26.5], [2.84, 6.28, 26.6], [5.84, 2.08, 48.41], [1.25, 4.22, 48.41], [2.93, 2.08, 48.73], [2.79, 4.22, 46.41], [4.35, 2.09, 46.33], [5.84, 4.22, 46.28], [5.84, 2.08, 44.12], [1.28, 4.22, 44.13], [2.83, 2.08, 44.16], [2.8, 4.22, 41.95], [4.31, 2.08, 41.95], [5.86, 4.22, 41.95], [5.83, 2.08, 39.75], [1.28, 4.22, 39.75], [2.82, 2.08, 39.74], [2.8, 4.22, 37.54], [4.31, 2.08, 37.54], [5.86, 4.22, 37.54], [5.83, 2.08, 35.34], [1.28, 4.22, 35.34], [2.82, 2.08, 35.34], [2.8, 4.22, 33.14], [4.31, 2.08, 33.13], [5.86, 4.22, 33.13], [5.83, 2.08, 30.93], [1.27, 4.22, 30.92], [2.82, 2.08, 30.95], [2.77, 4.25, 28.74], [4.32, 2.09, 28.76], [5.86, 4.26, 28.69], [5.75, 2.06, 26.59], [1.1, 4.19, 26.36], [2.68, 2.15, 26.73]], "largest_force_eV_per_A": 0.065}, "notes_on_the_results": {"warnings": ["Ba₂BiSbO₆'s bare levels, and so the dipole, are those of its partly filled plane, and may be far from a real surface's. So may the line-up, where the crystals hardly bond.", "Alone, the slab of TaRuSb has states deep in its gap, as a face that isn't fully reconstructed does. Its bare levels, the dipole and the work may therefore be far from a real surface's, and so may the line-up where the crystals hardly bond.", "The joined cell has rearranged, moving an atom of O in Ba₂BiSbO₆ by 2.1 Å, and another search could end elsewhere.", "The crystals have begun to react or mix, and the values include that. These atoms have lost at least half of their shortest bonds to their own crystal, and are bonded to the other: 1 O of Ba₂BiSbO₆ (from Sb to Ta).", "The comparison with measurements had no search of the whole zone, and took every spin–orbit shift from r²SCAN, so it doesn't test how the edges of Ba₂BiSbO₆ are found here."]}, "run_times": ["structure search with the learned potential PET-MAD and D3 (126 atoms): 371 s on 16 vCPUs (AMD EPYC).", "r²SCAN+rVV10 potentials and edges of a bulk crystal in our DFT code, 2 runs (3 to 10 atoms): 5 s each on 16 vCPUs (AMD EPYC).", "HSE06 band edges of a bulk crystal in our DFT code, 2 runs (3 to 10 atoms): 8 to 11 s each on 16 vCPUs (AMD EPYC, Intel Xeon).", "r²SCAN+rVV10 relaxation of a slab in our DFT code, 5 runs (60 to 126 atoms): 45 to 1,181 s each on 16 vCPUs (AMD EPYC).", "r²SCAN+rVV10 single point of a slab in our DFT code, 5 runs (60 to 126 atoms): 33 to 326 s each on 16 vCPUs (AMD EPYC).", "HSE06 band edges of Ba₂BiSbO₆, at listed points and over the zone, in our DFT code (10 atoms): 13 s on 16 vCPUs (AMD EPYC).", "HSE06 band edges of Ba₂BiSbO₆ over the zone, without and with spin–orbit coupling, each started from r²SCAN, in our DFT code (10 atoms): 150 s on 16 vCPUs (Intel Xeon).", "HSE06 band edges of TaRuSb, at listed points and over the zone, in our DFT code (3 atoms): 25 s on 16 vCPUs (Intel Xeon)."]}